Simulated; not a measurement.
{"series": "The size of Re on a site of In in crystals with a gap, at the charge +1", "what_changes": "the host", "about": "These values are gathered from the members' own records, and the series may have further members that aren't given here. A pair of members is compared in the methods that have both. The methods disagree on it if two put it in opposite orders, each by more than any stated margin, and it's otherwise too close to tell if one is within that margin. Signs are counted likewise. A percentage is null where the mean size is within the margin. Agreement between methods doesn't show that they're right.", "quantities": [{"quantity": "the relaxation volume with the Fermi level tied to the conduction band's edge, in Å³", "methods_and_checks": ["Plane-wave PAW DFT, from supercells' stresses, with each method on its own lattice. Against measurements, and as a share of their mean size, HSE06 missed the volumes of 12 dopants in Si, Ge, GaAs and diamond by 20% on average, the pressure shifts of 16 levels in Si, Ge, GaAs and InP by 19%, and the traceless dipoles of 6 defects in Si and diamond by 26%, with every clear sign right. Most of those levels' shifts are largely the band's own. No other host was checked, and so no oxide or nitride."], "members": [{"member": "bixbyite In2O3", "HSE06": 1.8, "DD-r²SCAN": 1.9, "r²SCAN": 1.7}, {"member": "zinc-blende InP", "HSE06": 2.6, "DD-r²SCAN": 2.7, "r²SCAN": 2.2}], "agreement": {"margin": 0.7, "all methods": {"on_each_member's_sign": {"agree": 2, "disagree": 0}, "on_each_pair's_order": {"agree": 0, "disagree": 0, "too_close_to_tell": 1}}, "DD-r²SCAN against HSE06": {"on_each_member's_sign": {"agree": 2, "disagree": 0}, "on_each_pair's_order": {"agree": 1, "disagree": 0}, "mean_difference": 0.1, "mean_absolute_difference_as_percent_of_the_mean_size": 4.5, "mean_absolute_difference_in_changes_between_members_as_percent_of_their_mean_size": 0.0}, "r²SCAN against HSE06": {"on_each_member's_sign": {"agree": 2, "disagree": 0}, "on_each_pair's_order": {"agree": 0, "disagree": 0, "too_close_to_tell": 1}, "mean_difference": -0.25, "mean_absolute_difference_as_percent_of_the_mean_size": 11.4, "mean_absolute_difference_in_changes_between_members_as_percent_of_their_mean_size": 37.5}}}]}